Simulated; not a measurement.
{"material": "P6₃/m Nb₃S₄(11-20) on C2/c Ta₂O₅(110)", "family": "metals on semiconductors and insulators", "design": {"substrate": "Ta2O5", "film": "Nb3S4", "fit": 1}, "method": "One abrupt interface between two stoichiometric slabs in vacuum, at 0 K, with the film strained to the substrate. Indices are on the axes of each space group's standard setting. Each crystal was relaxed beforehand in r²SCAN+rVV10 in VASP. The learned potential PET-MAD ranked its faces and endings, and with D3 chose the arrangement, and but for magnetic metals and some other magnets set the film's thinning and inner displacements and each slab's far face, which DFT holds as they are. r²SCAN+rVV10 in our DFT code (PAW, 480 eV, dipole correction) relaxed up to 6 Å on each side of the interface, and the same atoms of each slab alone, for up to three pairs of endings. The values are those of the pair with the highest work of separation less the cost of its two cuts, which is the potential's less what the bare slabs gain in DFT. Band edges are those of the unstrained bulk crystals in HSE06, plus any spin–orbit shift from r²SCAN in VASP, lined up by the atoms' potentials in each slab's middle, and followed to the interface along any field there.", "check_against_measurements": {"summary": "The barriers were compared with published measurements on 249 pairs, whatever face was measured and with a pair's two barriers related by its measured gap, and were 0.45 eV off for electrons and 0.53 for holes (root mean square), with the largest misses on wide gaps. Their differences between two substrates under one metal beat predicting none, though for electrons only narrowly without the gaps of over 5 eV, but those between two metals on one substrate didn't: they were 0.44 eV off against 0.38, though 70% of those measured at 0.2 eV or more had the right sign. The works were compared with those of 62 pairs, mostly from liquid drops on ceramics or glass and then raised by 28% (the median by which the solid metals' calculated surface energies exceed their liquids' measured surface tensions), and were 0.76 J/m² too high on average, most of all on nitrides, SiC and diamond, and their differences were worse than predicting none (1.04 against 0.54 J/m²). The dipole is unchecked. Where two metals' barriers were calculated to differ by 0.65 eV or more, the measured difference was typically a third of that, so a ranking of metals is the calculation's, and may not hold in real contacts. The 25 electron barriers that were calculated at 0.6 eV or less, with 1.5 eV or more for holes, were 0.5 eV too low on average. About a fifth of the library was added after this comparison: most of its magnets, ordered alloys and semimetals, every crystal of over 24 atoms, and those with Pr, Nd or a noble gas. Eleven electron barriers with those metals, seven of them Cr's, were then 0.77 eV off, or 0.43 without Cr on BN, which was 2.2 eV too low. Three more were stopped unfinished.", "properties": {"electron barrier": {"bar": "missed, with an error in a change of substrate of 0.63 eV, against a bar of 0.40 and 1.31 for predicting no change", "least_change_taken_as_resolved": "0.65 eV"}, "hole barrier": {"bar": "missed, with an error in a change of substrate of 0.80 eV, against a bar of 0.40 and 1.71 for predicting no change", "least_change_taken_as_resolved": "0.8 eV"}}, "failed": {"a barrier's change between two metals on one substrate": "an error of 0.44 eV, against a bar of 0.40 and 0.38 for predicting no change", "work of separation": "an error in a change of 1.04 J/m², against a bar of 0.45 and 0.54 for predicting no change"}}, "known_limit": "Against measurements of liquid metals on crystals with a gap, this method's works of separation did worse than predicting no change. They are those of ideal, clean faces, and can be many times the measured ones, above all on diamond, SiC and nitrides. Our DFT code often warns that a k-mesh, which is shifted off Γ, lacks the crystal's symmetry. For 107 bulk crystals with that warning, the HSE06 gaps were within 0.1 eV of VASP's. Its effect on the slabs is untested.", "warnings": ["This is the B form of Ta₂O₅, which is made under pressure, and not the form of usual films.", "Nothing tests how far the two crystals would react in time, or whether this interface could be grown. Other faces, endings or oxygen contents can give very different values."], "caution": "Some of these results are doubtful; see the notes after them.", "substrate": {"formula": "Ta2O5", "space_group": "C2/c", "lattice_lengths_A": [12.798, 4.838, 5.511], "face": "(110)", "cells_in_the_ending": 1, "outer_planes_before_relaxing": "TaO₂, O₂ at 1.0 Å, TaO at 1.4 Å, TaO at 2.2 Å", "on_the_relaxed_bare_face": "each element's outermost atom lies at a depth of 0.0 Å for O and 0.6 Å for Ta", "hse06_gap_eV": 4.69, "r2scan_rvv10_gap_without_spin_orbit_coupling_eV": 3.68, "spin_orbit_coupling_included": true, "bare_ionisation_energy_eV": 7.62, "bare_electron_affinity_eV": 2.94}, "film": {"formula": "Nb3S4", "space_group": "P6_3/m", "lattice_lengths_A": [9.586, 9.586, 3.385], "face": "(11-20)", "cells_in_the_ending": 1, "outer_planes_before_relaxing": "S, Nb at 0.7 Å, NbS at 1.2 Å, NbS₂ at 1.9 Å (the cut goes through a plane of S₂, and leaves it partly filled, with S)", "on_the_relaxed_bare_face": "each element's outermost atom lies at a depth of 0.0 Å for S and 1.0 Å for Nb", "note": "The lattice lengths are the unstrained crystal's, and the bare levels the strained film's.", "bare_work_function_eV": 4.77}, "fit": "2 cells of Nb₃S₄(11-20) on 3 of Ta₂O₅(110), with [0001] along [1-10], in 110.0 Å² and 252 atoms; the film is strained by +1.4% and −3.5% in the plane and +0.8% along its normal", "values": {"electron_barrier_eV": 1.11, "hole_barrier_eV": 3.58, "work_of_separation_J_per_m2": 0.82, "shortest_distance_across_A": 2.14, "interface_dipole_eV": 0.72}, "standard_errors": {}, "definitions": {"electron_barrier_eV": "The substrate's conduction edge less the Fermi level.", "hole_barrier_eV": "The Fermi level less the substrate's valence edge.", "work_of_separation_J_per_m2": "The energy to part the interface into two relaxed slabs, with the film still strained.", "shortest_distance_across_A": "The shortest distance between an atom of the substrate and one of the film.", "interface_dipole_eV": "How far joining raises the film's levels against the substrate's, from where a common vacuum level puts them."}, "search": ["the learned potential PET-MAD, with D3's dispersion, relaxed 32 placings, and has a work of separation of 0.76 J/m² for this one", "Ta₂O₅ ends, before relaxing and in one cell of its face, in TaO₂, O₂ at 1.0 Å, TaO at 1.4 Å, TaO at 2.2 Å", "Nb₃S₄ ends, before relaxing and in one cell of its face, in S, Nb at 0.7 Å, NbS at 1.2 Å, NbS₂ at 1.9 Å (the cut goes through a plane of S₂, and leaves it partly filled, with S)"], "other_endings": [], "bonding": "shortest distance across 2.14 Å (Nb–O, the film's atom first); contacts within 1.17 times their covalent radii and 0.7 Å of both atoms' shortest: Nb–O 2.7 per nm² at 2.14–2.18 Å, S–Ta 2.7 per nm² at 2.62–2.85 Å", "structure": {"cell_A": [[-1.585, 6.655, 0.0], [-14.948, -6.655, 0.0], [0.0, 0.0, 48.0]], "symbols": "O Ta O O O Ta O O Ta O O O Ta O O Ta O O O Ta O O Ta O O O Ta O O Ta O O O Ta O O Ta O O O Ta O O Ta O O O Ta O O Ta O O O Ta O O Ta O O O Ta O O Ta O O O Ta O O Ta O O O Ta O O Ta O O O Ta O O Ta O O O Ta O O Ta O O O Ta O O Ta O O O Ta O O Ta O O O Ta O O Ta O O O Ta O O Ta O O O Ta O O Ta O O O Ta O O Ta O O O Ta O O Ta O O O Ta O O Ta O O O Ta O O Ta O O O Ta O O Ta O O O Ta O S Nb S Nb S Nb S S Nb S Nb S Nb S S Nb S Nb S Nb S S Nb S Nb S Nb S S Nb S Nb S Nb S S Nb S Nb S Nb S S Nb S Nb S Nb S S Nb S Nb S Nb S S Nb S Nb S Nb S S Nb S Nb S Nb S S Nb S Nb S Nb S S Nb S Nb S Nb S", "substrate_atoms": 168, "positions_from_the_learned_potential_A": [[-8.37, -0.14, 7.45], [-8.88, 1.62, 8.09], [-7.35, -3.2, 7.58], [-9.81, -2.73, 8.5], [-10.59, 1.41, 8.6], [-8.15, -1.65, 8.69], [-7.68, 1.76, 9.46], [-6.59, -1.03, 9.54], [-9.96, -3.96, 9.92], [-9.3, -0.7, 10.01], [-8.14, -3.13, 10.35], [-7.01, 3.86, 11.08], [-5.35, -0.65, 11.06], [-11.14, 1.19, 11.16], [-8.46, 1.56, 12.08], [-7.24, -3.22, 12.13], [-7.13, -1.11, 12.18], [-9.9, -0.87, 12.86], [-8.78, -3.24, 13.12], [-8.11, 0.2, 13.35], [-7.61, 3.61, 13.63], [-6.58, 0.91, 14.1], [-10.0, -2.34, 14.38], [-9.34, 1.1, 14.61], [-8.22, -1.27, 14.87], [-5.46, -1.02, 15.52], [-10.87, 1.09, 15.64], [-9.64, -3.68, 15.69], [-8.47, 3.3, 16.55], [-7.25, -1.47, 16.59], [-7.15, 0.64, 16.72], [-9.9, 0.89, 17.37], [-8.78, -1.48, 17.63], [-8.11, 1.96, 17.85], [-6.02, -1.29, 18.14], [-6.58, 2.66, 18.61], [-10.0, -0.58, 18.89], [-9.34, 2.86, 19.11], [-8.22, 0.49, 19.37], [-10.98, 0.72, 20.07], [-9.3, -3.81, 20.09], [-9.64, -1.94, 20.2], [-6.85, -1.55, 21.13], [-7.21, 0.29, 21.1], [-7.2, 2.44, 21.21], [-9.94, 2.69, 21.9], [-8.79, 0.31, 22.14], [-8.11, 3.65, 22.39], [-6.09, 0.67, 22.72], [-6.5, 4.36, 23.13], [-9.98, 1.21, 23.32], [-7.79, -1.87, 23.51], [-8.38, 2.46, 23.94], [-10.65, 2.6, 24.74], [-9.31, -2.07, 24.43], [-9.48, -0.12, 24.78], [-2.86, -0.14, 7.45], [-3.37, 1.62, 8.09], [-3.42, 3.45, 7.58], [-5.88, 3.93, 8.5], [-5.08, 1.41, 8.6], [-4.22, 5.0, 8.69], [-2.17, 1.76, 9.46], [-2.66, 5.63, 9.54], [-6.04, 2.69, 9.92], [-3.79, -0.7, 10.01], [-4.22, 3.52, 10.35], [-1.5, 3.86, 11.08], [-16.37, -0.65, 11.06], [-5.63, 1.19, 11.16], [-2.95, 1.56, 12.08], [-3.31, 3.44, 12.13], [-3.21, 5.55, 12.18], [-4.39, -0.87, 12.86], [-4.85, 3.41, 13.12], [-2.6, 0.2, 13.35], [-2.1, 3.61, 13.63], [-1.07, 0.91, 14.1], [-6.08, 4.32, 14.38], [-3.83, 1.1, 14.61], [-4.29, 5.38, 14.87], [-1.53, 5.64, 15.52], [-5.36, 1.09, 15.64], [-5.72, 2.97, 15.69], [-2.96, 3.3, 16.55], [-3.32, 5.18, 16.59], [-1.64, 0.64, 16.72], [-4.39, 0.89, 17.37], [-4.85, 5.17, 17.63], [-2.6, 1.96, 17.85], [-2.1, 5.37, 18.14], [-1.07, 2.66, 18.61], [-4.49, -0.58, 18.89], [-3.83, 2.86, 19.11], [-2.71, 0.49, 19.37], [-5.47, 0.76, 20.07], [-5.37, 2.89, 20.07], [-5.73, 4.75, 20.21], [-2.97, 5.08, 21.01], [-1.63, 0.27, 21.07], [-1.7, 2.43, 21.21], [-4.48, 2.79, 21.86], [-3.34, 0.21, 22.13], [-2.58, 3.71, 22.38], [-0.54, 0.53, 22.64], [-15.91, -2.33, 23.08], [-4.37, 1.28, 23.19], [-3.59, 5.03, 23.54], [-3.01, 2.5, 23.82], [-4.96, 4.0, 25.67], [-3.65, -1.54, 24.3], [-4.11, 0.24, 24.86], [-13.88, -0.14, 7.45], [-12.8, -5.03, 8.09], [-12.86, -3.2, 7.58], [-15.32, -2.73, 8.5], [-14.51, -5.25, 8.6], [-13.66, -1.65, 8.69], [-11.61, -4.89, 9.46], [-12.1, -1.03, 9.54], [-15.47, -3.96, 9.92], [-14.81, -0.7, 10.01], [-13.65, -3.13, 10.35], [-10.94, -2.8, 11.08], [-10.86, -0.65, 11.06], [-15.06, -5.47, 11.16], [-12.39, -5.09, 12.08], [-12.75, -3.22, 12.13], [-12.64, -1.11, 12.18], [-15.41, -0.87, 12.86], [-14.29, -3.24, 13.12], [-13.62, 0.2, 13.35], [-11.53, -3.04, 13.63], [-12.1, 0.91, 14.1], [-15.52, -2.34, 14.38], [-13.27, -5.55, 14.61], [-13.73, -1.27, 14.87], [-10.97, -1.02, 15.52], [-14.79, -5.56, 15.64], [-15.15, -3.68, 15.69], [-12.4, -3.35, 16.55], [-12.76, -1.47, 16.59], [-12.66, 0.64, 16.72], [-13.83, -5.76, 17.37], [-14.29, -1.48, 17.63], [-12.04, -4.7, 17.85], [-11.53, -1.29, 18.14], [-10.51, -3.99, 18.61], [-15.52, -0.58, 18.89], [-13.27, -3.79, 19.11], [-13.73, 0.49, 19.37], [-14.93, -5.91, 20.04], [-14.81, -3.76, 20.1], [-15.16, -1.91, 20.21], [-12.43, -1.63, 21.16], [-12.79, 0.19, 21.12], [-11.06, -4.27, 21.22], [-13.91, -3.97, 21.85], [-14.33, 0.22, 22.13], [-12.15, -3.21, 22.37], [-11.57, 0.54, 22.73], [-10.61, -2.27, 23.18], [-13.89, -5.62, 23.55], [-13.16, -1.98, 23.76], [-12.28, -4.49, 23.76], [-14.78, -4.21, 24.61], [-14.71, -2.3, 24.54], [-15.32, -0.42, 24.75], [-3.62, 1.01, 40.55], [-2.52, 3.03, 39.58], [-12.5, -0.94, 39.43], [-5.43, 2.35, 39.15], [-1.31, 5.07, 40.21], [-14.63, -1.39, 38.41], [-6.73, 0.29, 38.7], [-3.7, 2.77, 37.47], [-12.87, 0.74, 37.68], [-10.15, 1.29, 37.57], [-5.01, 0.7, 36.94], [-15.1, 0.25, 36.7], [-8.37, -0.05, 36.47], [-11.95, -0.81, 35.8], [-6.97, 2.01, 35.77], [-10.55, 1.23, 35.11], [-4.05, 0.89, 34.62], [-13.71, 0.57, 34.48], [-8.82, -0.13, 33.99], [-6.32, 0.37, 33.8], [-14.89, -1.45, 33.8], [-11.89, 0.99, 32.85], [-4.72, 2.5, 32.86], [-2.23, 3.0, 32.67], [-13.07, -1.03, 32.17], [-6.99, 1.98, 32.04], [-1.28, 4.97, 31.57], [-4.06, 0.83, 30.91], [-14.85, 0.37, 30.84], [-2.66, 2.88, 30.22], [-11.78, -0.72, 29.92], [-5.94, 2.12, 29.66], [-1.68, 4.88, 29.12], [-14.04, -1.24, 28.99], [-7.15, 0.07, 28.91], [-4.08, 2.47, 28.08], [-12.4, 0.94, 28.28], [-10.19, 1.16, 27.43], [-5.27, 0.41, 27.4], [-14.51, 0.51, 27.32], [-8.23, 0.09, 26.63], [-6.71, 1.79, 25.87], [-4.41, 4.34, 40.55], [-1.73, -0.3, 39.58], [-11.71, -4.26, 39.43], [-4.63, -0.98, 39.15], [-0.52, 1.74, 40.21], [-13.84, -4.72, 38.41], [-7.52, 3.62, 38.7], [-2.9, -0.56, 37.47], [-12.07, -2.59, 37.68], [-9.36, -2.03, 37.57], [-5.8, 4.02, 36.94], [-14.31, -3.08, 36.7], [-9.16, 3.28, 36.47], [-11.15, -4.14, 35.8], [-6.18, -1.32, 35.77], [-9.76, -2.1, 35.11], [-4.84, 4.22, 34.62], [-12.92, -2.76, 34.48], [-8.02, -3.46, 33.99], [-7.12, 3.7, 33.8], [-14.1, -4.78, 33.8], [-11.1, -2.34, 32.85], [-3.93, -0.83, 32.86], [-1.43, -0.33, 32.67], [-12.27, -4.36, 32.17], [-6.2, -1.35, 32.04], [-0.49, 1.63, 31.57], [-4.85, 4.16, 30.9], [-14.07, -2.97, 30.9], [-1.86, -0.42, 30.22], [-11.02, -3.97, 29.9], [-5.16, -1.24, 29.66], [-0.89, 1.58, 29.11], [-13.29, -4.37, 28.93], [-7.94, 3.35, 28.89], [-3.28, -0.82, 28.09], [-11.54, -2.35, 28.17], [-9.32, -2.23, 26.94], [-6.04, 3.8, 27.43], [-13.68, -2.73, 27.08], [-8.97, 2.76, 26.07], [-6.25, -1.57, 25.98]], "relaxed_positions_A": [[-8.37, -0.14, 7.45], [-8.88, 1.62, 8.09], [-7.35, -3.2, 7.58], [-9.81, -2.73, 8.5], [-10.59, 1.41, 8.6], [-8.15, -1.65, 8.69], [-7.68, 1.76, 9.46], [-6.59, -1.03, 9.54], [-9.96, -3.96, 9.92], [-9.3, -0.7, 10.01], [-8.14, -3.13, 10.35], [-7.01, 3.86, 11.08], [-5.35, -0.65, 11.06], [-11.14, 1.19, 11.16], [-8.46, 1.56, 12.08], [-7.24, -3.22, 12.13], [-7.13, -1.11, 12.18], [-9.9, -0.87, 12.86], [-8.78, -3.24, 13.12], [-8.11, 0.2, 13.35], [-7.61, 3.61, 13.63], [-6.58, 0.91, 14.1], [-10.0, -2.34, 14.38], [-9.34, 1.1, 14.61], [-8.22, -1.27, 14.87], [-5.46, -1.02, 15.52], [-10.87, 1.09, 15.64], [-9.64, -3.68, 15.69], [-8.47, 3.3, 16.55], [-7.25, -1.47, 16.59], [-7.15, 0.64, 16.72], [-9.9, 0.89, 17.37], [-8.78, -1.48, 17.63], [-8.11, 1.96, 17.85], [-6.02, -1.29, 18.14], [-6.58, 2.66, 18.61], [-10.0, -0.58, 18.89], [-9.34, 2.86, 19.11], [-8.22, 0.49, 19.37], [-10.98, 0.72, 20.03], [-9.3, -3.8, 20.12], [-9.65, -1.93, 20.19], [-6.87, -1.56, 21.01], [-7.23, 0.26, 21.11], [-7.17, 2.43, 21.12], [-9.98, 2.69, 21.86], [-8.83, 0.22, 22.12], [-8.12, 3.63, 22.32], [-6.11, 0.63, 22.68], [-6.55, 4.37, 23.12], [-9.9, 1.2, 23.38], [-7.76, -1.92, 23.47], [-8.26, 2.28, 23.61], [-10.47, 2.6, 24.85], [-9.21, -2.12, 24.54], [-9.6, -0.13, 24.82], [-2.86, -0.14, 7.45], [-3.37, 1.62, 8.09], [-3.42, 3.45, 7.58], [-5.88, 3.93, 8.5], [-5.08, 1.41, 8.6], [-4.22, 5.0, 8.69], [-2.17, 1.76, 9.46], [-2.66, 5.63, 9.54], [-6.04, 2.69, 9.92], [-3.79, -0.7, 10.01], [-4.22, 3.52, 10.35], [-1.5, 3.86, 11.08], [-16.37, -0.65, 11.06], [-5.63, 1.19, 11.16], [-2.95, 1.56, 12.08], [-3.31, 3.44, 12.13], [-3.21, 5.55, 12.18], [-4.39, -0.87, 12.86], [-4.85, 3.41, 13.12], [-2.6, 0.2, 13.35], [-2.1, 3.61, 13.63], [-1.07, 0.91, 14.1], [-6.08, 4.32, 14.38], [-3.83, 1.1, 14.61], [-4.29, 5.38, 14.87], [-1.53, 5.64, 15.52], [-5.36, 1.09, 15.64], [-5.72, 2.97, 15.69], [-2.96, 3.3, 16.55], [-3.32, 5.18, 16.59], [-1.64, 0.64, 16.72], [-4.39, 0.89, 17.37], [-4.85, 5.17, 17.63], [-2.6, 1.96, 17.85], [-2.1, 5.37, 18.14], [-1.07, 2.66, 18.61], [-4.49, -0.58, 18.89], [-3.83, 2.86, 19.11], [-2.71, 0.49, 19.37], [-5.45, 0.74, 20.04], [-5.38, 2.88, 20.1], [-5.72, 4.75, 20.2], [-2.97, 5.06, 21.11], [-1.6, 0.25, 21.1], [-1.67, 2.42, 21.25], [-4.47, 2.74, 21.86], [-3.31, 0.12, 22.11], [-2.59, 3.67, 22.48], [-0.51, 0.5, 22.65], [-15.95, -2.36, 23.21], [-4.37, 1.17, 23.15], [-3.66, 4.84, 23.73], [-3.0, 2.35, 23.83], [-5.54, 3.98, 25.87], [-3.78, -1.65, 24.41], [-4.28, 0.14, 24.8], [-13.88, -0.14, 7.45], [-12.8, -5.03, 8.09], [-12.86, -3.2, 7.58], [-15.32, -2.73, 8.5], [-14.51, -5.25, 8.6], [-13.66, -1.65, 8.69], [-11.61, -4.89, 9.46], [-12.1, -1.03, 9.54], [-15.47, -3.96, 9.92], [-14.81, -0.7, 10.01], [-13.65, -3.13, 10.35], [-10.94, -2.8, 11.08], [-10.86, -0.65, 11.06], [-15.06, -5.47, 11.16], [-12.39, -5.09, 12.08], [-12.75, -3.22, 12.13], [-12.64, -1.11, 12.18], [-15.41, -0.87, 12.86], [-14.29, -3.24, 13.12], [-13.62, 0.2, 13.35], [-11.53, -3.04, 13.63], [-12.1, 0.91, 14.1], [-15.52, -2.34, 14.38], [-13.27, -5.55, 14.61], [-13.73, -1.27, 14.87], [-10.97, -1.02, 15.52], [-14.79, -5.56, 15.64], [-15.15, -3.68, 15.69], [-12.4, -3.35, 16.55], [-12.76, -1.47, 16.59], [-12.66, 0.64, 16.72], [-13.83, -5.76, 17.37], [-14.29, -1.48, 17.63], [-12.04, -4.7, 17.85], [-11.53, -1.29, 18.14], [-10.51, -3.99, 18.61], [-15.52, -0.58, 18.89], [-13.27, -3.79, 19.11], [-13.73, 0.49, 19.37], [-14.91, -5.91, 20.03], [-14.8, -3.77, 20.15], [-15.16, -1.9, 20.2], [-12.4, -1.61, 21.24], [-12.74, 0.22, 21.16], [-11.08, -4.24, 21.22], [-13.87, -3.94, 21.86], [-14.32, 0.22, 22.13], [-12.1, -3.17, 22.45], [-11.54, 0.59, 22.7], [-10.55, -2.35, 23.31], [-13.86, -5.63, 23.58], [-13.14, -2.05, 23.9], [-12.25, -4.53, 23.78], [-14.72, -4.24, 24.64], [-14.72, -2.32, 24.67], [-15.23, -0.4, 24.78], [-4.37, 1.01, 40.8], [-3.26, 3.02, 39.83], [-13.25, -0.94, 39.67], [-6.17, 2.34, 39.4], [-2.05, 5.06, 40.46], [-15.37, -1.4, 38.65], [-7.47, 0.28, 38.95], [-4.44, 2.76, 37.72], [-13.61, 0.73, 37.93], [-10.9, 1.29, 37.82], [-5.75, 0.69, 37.19], [-15.85, 0.24, 36.95], [-9.12, -0.05, 36.72], [-12.69, -0.81, 36.05], [-7.71, 2.0, 36.02], [-11.3, 1.23, 35.36], [-4.79, 0.89, 34.87], [-14.46, 0.56, 34.73], [-9.56, -0.14, 34.24], [-7.07, 0.37, 34.05], [-15.64, -1.45, 34.05], [-12.63, 0.98, 33.1], [-5.46, 2.49, 33.11], [-2.97, 2.99, 32.92], [-13.81, -1.04, 32.42], [-7.74, 1.97, 32.28], [-2.03, 4.96, 31.82], [-4.8, 0.81, 31.14], [-15.59, 0.37, 31.09], [-3.43, 2.88, 30.47], [-12.57, -0.71, 30.15], [-6.68, 2.1, 29.91], [-2.45, 4.86, 29.37], [-14.81, -1.24, 29.19], [-7.92, 0.07, 29.2], [-4.8, 2.47, 28.31], [-13.26, 0.91, 28.47], [-11.03, 1.05, 27.71], [-6.04, 0.46, 27.68], [-15.41, 0.49, 27.53], [-9.01, 0.06, 26.9], [-7.47, 1.8, 26.16], [-5.16, 4.33, 40.8], [-2.47, -0.31, 39.83], [-12.46, -4.27, 39.67], [-5.38, -0.98, 39.4], [-1.26, 1.73, 40.46], [-14.58, -4.72, 38.65], [-8.26, 3.61, 38.95], [-3.65, -0.57, 37.72], [-12.82, -2.6, 37.93], [-10.1, -2.04, 37.82], [-6.55, 4.02, 37.19], [-15.05, -3.08, 36.95], [-9.91, 3.28, 36.72], [-11.9, -4.14, 36.05], [-6.92, -1.33, 36.02], [-10.51, -2.1, 35.36], [-5.59, 4.21, 34.87], [-13.67, -2.76, 34.73], [-8.77, -3.46, 34.24], [-7.86, 3.7, 34.05], [-14.84, -4.78, 34.05], [-11.84, -2.35, 33.1], [-4.67, -0.84, 33.11], [-2.18, -0.34, 32.92], [-13.02, -4.36, 32.42], [-6.95, -1.35, 32.28], [-1.24, 1.64, 31.82], [-5.6, 4.17, 31.14], [-14.8, -2.97, 31.13], [-2.62, -0.43, 30.46], [-11.78, -3.98, 30.11], [-5.93, -1.23, 29.89], [-1.65, 1.58, 29.37], [-14.06, -4.35, 29.12], [-8.69, 3.36, 29.15], [-4.05, -0.82, 28.3], [-12.3, -2.34, 28.4], [-10.17, -2.28, 26.99], [-6.76, 3.76, 27.62], [-14.45, -2.72, 27.24], [-9.63, 2.77, 26.86], [-6.99, -1.53, 26.24]], "largest_force_eV_per_A": 0.073}, "notes_on_the_results": {"warnings": ["The joined cell has rearranged, moving an atom of O in Ta₂O₅ by 2.0 Å, and another search could end elsewhere.", "The crystals have begun to react or mix, and the values include that. These atoms have lost at least half of their shortest bonds to their own crystal, and are bonded to the other: 1 O of Ta₂O₅ (from Ta to Nb).", "Alone, the slab of Nb₃S₄ has rearranged, moving an atom of S by 1.4 Å, much as in the joined cell. Its bare levels are that slab's, and the work is measured against it."]}, "run_times": ["structure search with the learned potential PET-MAD and D3 (252 atoms): 863 s on 16 vCPUs (AMD EPYC).", "r²SCAN+rVV10 potentials and edges of a bulk crystal in our DFT code (14 atoms): 9 s on 16 vCPUs (Intel Xeon).", "HSE06 band edges of a bulk crystal in our DFT code (14 atoms): 10 s on 16 vCPUs (AMD EPYC).", "r²SCAN+rVV10 relaxation of a slab in our DFT code (252 atoms): 2,124 s on 60 vCPUs (Intel Xeon).", "r²SCAN+rVV10 single point of a slab in our DFT code (252 atoms): 290 s on 60 vCPUs (Intel Xeon).", "r²SCAN+rVV10 relaxation of a slab in our DFT code, 2 runs (84 to 168 atoms): 230 to 329 s each on 16 vCPUs (Intel Xeon).", "r²SCAN+rVV10 single point of a slab in our DFT code, 2 runs (84 to 168 atoms): 71 to 238 s each on 16 vCPUs (Intel Xeon)."]}